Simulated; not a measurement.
{"series": "Adsorption of OHx on fluorinated α-Al₂O₃(0001), with 15.3 bridging F per nm²", "what_changes": "the number of H", "about": "These values are gathered from the members' own records, and the series may have further members that aren't given here. A pair of members is compared in the methods that have both. The methods disagree on it if two put it in opposite orders, each by more than any stated margin, and it's otherwise too close to tell if one is within that margin. Signs are counted likewise. A percentage is null where the mean size is within the margin. Agreement between methods doesn't show that they're right.", "quantities": [{"quantity": "adsorption energy, in eV", "methods_and_checks": ["Plane-wave PAW DFT, with one adsorbate in a periodic slab's cell. A learned potential proposed the poses, r²SCAN+rVV10 relaxed the best, and the other functionals took its lowest structure, which they relaxed again on metals and left as it was elsewhere, so another form may be lower in them. Each value is for the lowest structure found in which the adsorbate stays whole, counted from the clean slab and the free adsorbate, and is negative for binding. A member that reacted in every start, or in effect in its lowest structure, is missing. Reactions weren't searched for and no barrier was calculated, so a member with no remark on a lower product may be only metastable too. Members can also differ in their cell, as each one's coverage shows, and unlike surfaces in their slab's thickness and in how fully they're ended."], "members": [{"member": "O", "note": "0.7 per nm²; no bond to the surface; the search also met a lower product of a reaction, at -0.21 eV in r²SCAN+rVV10; its class is unchecked against measurements", "r²SCAN+rVV10": -0.1, "rev-vdW-DF2": -0.08, "RPBE-D3": -0.07, "HSE06-D3": -0.07, "ωB97M-V": -0.07}, {"member": "OH", "note": "0.7 per nm²; no bond to the surface; its class is unchecked against measurements", "r²SCAN+rVV10": -0.15, "rev-vdW-DF2": -0.11, "RPBE-D3": -0.13, "HSE06-D3": -0.12, "ωB97M-V": -0.12}, {"member": "H2O", "note": "0.7 per nm²; no bond to the surface; its class is unchecked against measurements", "r²SCAN+rVV10": -0.16, "rev-vdW-DF2": -0.12, "RPBE-D3": -0.11, "HSE06-D3": -0.13, "ωB97M-V": -0.15}], "agreement": {"margin": 0.05, "all methods": {"on_each_member's_sign": {"agree": 3, "disagree": 0}, "on_each_pair's_order": {"agree": 0, "disagree": 0, "too_close_to_tell": 3}}, "rev-vdW-DF2 against r²SCAN+rVV10": {"on_each_member's_sign": {"agree": 3, "disagree": 0}, "on_each_pair's_order": {"agree": 0, "disagree": 0, "too_close_to_tell": 3}, "mean_difference": 0.0333, "mean_absolute_difference_as_percent_of_the_mean_size": 24.4, "mean_absolute_difference_in_changes_between_members_as_percent_of_their_mean_size": null}, "RPBE-D3 against r²SCAN+rVV10": {"on_each_member's_sign": {"agree": 3, "disagree": 0}, "on_each_pair's_order": {"agree": 0, "disagree": 0, "too_close_to_tell": 3}, "mean_difference": 0.0333, "mean_absolute_difference_as_percent_of_the_mean_size": 24.4, "mean_absolute_difference_in_changes_between_members_as_percent_of_their_mean_size": null}, "HSE06-D3 against r²SCAN+rVV10": {"on_each_member's_sign": {"agree": 3, "disagree": 0}, "on_each_pair's_order": {"agree": 1, "disagree": 0, "too_close_to_tell": 2}, "mean_difference": 0.03, "mean_absolute_difference_as_percent_of_the_mean_size": 22.0, "mean_absolute_difference_in_changes_between_members_as_percent_of_their_mean_size": null}, "ωB97M-V against r²SCAN+rVV10": {"on_each_member's_sign": {"agree": 3, "disagree": 0}, "on_each_pair's_order": {"agree": 1, "disagree": 0, "too_close_to_tell": 2}, "mean_difference": 0.0233, "mean_absolute_difference_as_percent_of_the_mean_size": 17.1, "mean_absolute_difference_in_changes_between_members_as_percent_of_their_mean_size": null}}}]}